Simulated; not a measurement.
{"material": "P6₃/mmc Ti₃SiC₂(0001) on P4/nmm SrHCl(001)", "family": "metals on semiconductors and insulators", "design": {"substrate": "SrHCl", "film": "Ti3SiC2", "fit": 1}, "method": "One abrupt interface between two stoichiometric slabs in vacuum, at 0 K, with the film strained to the substrate. Indices are on the axes of each space group's standard setting. Each crystal was relaxed beforehand in r²SCAN+rVV10 in VASP. The learned potential PET-MAD ranked its faces and endings, and with D3 chose the arrangement, and but for magnetic metals and some other magnets set the film's thinning and inner displacements and each slab's far face, which DFT holds as they are. r²SCAN+rVV10 in our DFT code (PAW, 480 eV, dipole correction) relaxed up to 6 Å on each side of the interface, and the same atoms of each slab alone, for up to three pairs of endings. The values are those of the pair with the highest work of separation less the cost of its two cuts, which is the potential's less what the bare slabs gain in DFT. Band edges are those of the unstrained bulk crystals in HSE06, plus any spin–orbit shift from r²SCAN in VASP, lined up by the atoms' potentials in each slab's middle, and followed to the interface along any field there.", "check_against_measurements": {"summary": "The barriers were compared with published measurements on 249 pairs, whatever face was measured and with a pair's two barriers related by its measured gap, and were 0.45 eV off for electrons and 0.53 for holes (root mean square), with the largest misses on wide gaps. Their differences between two substrates under one metal beat predicting none, though for electrons only narrowly without the gaps of over 5 eV, but those between two metals on one substrate didn't: they were 0.44 eV off against 0.38, though 70% of those measured at 0.2 eV or more had the right sign. The works were compared with those of 62 pairs, mostly from liquid drops on ceramics or glass and then raised by 28% (the median by which the solid metals' calculated surface energies exceed their liquids' measured surface tensions), and were 0.76 J/m² too high on average, most of all on nitrides, SiC and diamond, and their differences were worse than predicting none (1.04 against 0.54 J/m²). The dipole is unchecked. Where two metals' barriers were calculated to differ by 0.65 eV or more, the measured difference was typically a third of that, so a ranking of metals is the calculation's, and may not hold in real contacts. The 25 electron barriers that were calculated at 0.6 eV or less, with 1.5 eV or more for holes, were 0.5 eV too low on average. About a fifth of the library was added after this comparison: most of its magnets, ordered alloys and semimetals, every crystal of over 24 atoms, and those with Pr, Nd or a noble gas. Eleven electron barriers with those metals, seven of them Cr's, were then 0.77 eV off, or 0.43 without Cr on BN, which was 2.2 eV too low. Three more were stopped unfinished.", "properties": {"electron barrier": {"bar": "missed, with an error in a change of substrate of 0.63 eV, against a bar of 0.40 and 1.31 for predicting no change", "least_change_taken_as_resolved": "0.65 eV"}, "hole barrier": {"bar": "missed, with an error in a change of substrate of 0.80 eV, against a bar of 0.40 and 1.71 for predicting no change", "least_change_taken_as_resolved": "0.8 eV"}}, "failed": {"a barrier's change between two metals on one substrate": "an error of 0.44 eV, against a bar of 0.40 and 0.38 for predicting no change", "work of separation": "an error in a change of 1.04 J/m², against a bar of 0.45 and 0.54 for predicting no change"}}, "known_limit": "Against measurements of liquid metals on crystals with a gap, this method's works of separation did worse than predicting no change. They are those of ideal, clean faces, and can be many times the measured ones, above all on diamond, SiC and nitrides.", "warnings": ["Nothing tests how far the two crystals would react in time, or whether this interface could be grown. Other faces, endings or oxygen contents can give very different values."], "substrate": {"formula": "SrHCl", "space_group": "P4/nmm", "lattice_lengths_A": [4.085, 4.085, 6.942], "face": "(001)", "cells_in_the_ending": 1, "outer_planes_before_relaxing": "Cl, Sr at 1.0 Å, H₂ at 2.4 Å", "on_the_relaxed_bare_face": "each element's outermost atom lies at a depth of 0.0 Å for Cl, 1.1 Å for Sr and 2.5 Å for H", "hse06_gap_eV": 5.04, "r2scan_rvv10_gap_without_spin_orbit_coupling_eV": 4.34, "spin_orbit_coupling_included": true, "bare_ionisation_energy_eV": 6.92, "bare_electron_affinity_eV": 1.88}, "film": {"formula": "Ti3SiC2", "space_group": "P6_3/mmc", "lattice_lengths_A": [3.066, 3.066, 17.651], "face": "(0001)", "cells_in_the_ending": 1, "outer_planes_before_relaxing": "Ti, C at 1.1 Å, Ti at 2.4 Å", "on_the_relaxed_bare_face": "each element's outermost atom lies at a depth of 0.0 Å for Ti, 1.0 Å for C and 6.7 Å for Si", "note": "The lattice lengths are the unstrained crystal's, and the bare levels the strained film's.", "bare_work_function_eV": 4.77}, "fit": "12 cells of Ti₃SiC₂(0001) on 6 of SrHCl(001), with [11-20] along [120], in 100.1 Å² and 252 atoms; the film is strained by +4.8% and −2.2% in the plane and −0.9% along its normal", "values": {"electron_barrier_eV": 0.76, "hole_barrier_eV": 4.28, "work_of_separation_J_per_m2": 0.94, "shortest_distance_across_A": 2.55, "interface_dipole_eV": 2.13}, "standard_errors": {}, "definitions": {"electron_barrier_eV": "The substrate's conduction edge less the Fermi level.", "hole_barrier_eV": "The Fermi level less the substrate's valence edge.", "work_of_separation_J_per_m2": "The energy to part the interface into two relaxed slabs, with the film still strained.", "shortest_distance_across_A": "The shortest distance between an atom of the substrate and one of the film.", "interface_dipole_eV": "How far joining raises the film's levels against the substrate's, from where a common vacuum level puts them."}, "search": ["the learned potential PET-MAD, with D3's dispersion, relaxed 32 placings of 2 pairs of endings, and has a work of separation of 1.10 J/m² for this one", "SrHCl ends, before relaxing and in one cell of its face, in Cl, Sr at 1.0 Å, H₂ at 2.4 Å", "Ti₃SiC₂ ends, before relaxing and in one cell of its face, in Ti, C at 1.1 Å, Ti at 2.4 Å"], "other_endings": ["in the same DFT with Ti₃SiC₂ ending in Si, Ti at 2.0 Å, which ranks 0.44 J/m² behind: electron barrier 3.17 eV, hole barrier 1.87 eV, dipole −0.14 eV and work of separation 0.26 J/m², with a bare work function of 4.92 eV for Ti₃SiC₂ and Si–Cl nearest across (its joined cell's furthest atom, of Si, moved 2.55 Å; less sure, for a rearranged joined cell and a rearranged bare slab)"], "bonding": "shortest distance across 2.55 Å (Ti–Cl, the film's atom first); contacts within 1.17 times their covalent radii and 0.7 Å of both atoms' shortest: Ti–Cl 14.0 per nm² at 2.55–2.95 Å", "structure": {"cell_A": [[4.085, 8.169, 0.0], [-8.169, 8.169, 0.0], [0.0, 0.0, 50.4]], "symbols": "Cl Sr H H Sr Cl Cl Sr H H Sr Cl Cl Sr H H Sr Cl Cl Sr H H Sr Cl Cl Sr H H Sr Cl Cl Sr H H Sr Cl Cl Sr H H Sr Cl Cl Sr H H Sr Cl Cl Sr H H Sr Cl Cl Sr H H Sr Cl Cl Sr H H Sr Cl Cl Sr H H Sr Cl Cl Sr H H Sr Cl Cl Sr H H Sr Cl Cl Sr H H Sr Cl Cl Sr H H Sr Cl Cl Sr H H Sr Cl Cl Sr H H Sr Cl Si Ti C Ti C Ti Si Ti C Ti C Ti Si Ti C Ti C Ti Si Ti C Ti C Ti Si Ti C Ti C Ti Si Ti C Ti C Ti Si Ti C Ti C Ti Si Ti C Ti C Ti Si Ti C Ti C Ti Si Ti C Ti C Ti Si Ti C Ti C Ti Si Ti C Ti C Ti Si Ti C Ti C Ti Si Ti C Ti C Ti Si Ti C Ti C Ti Si Ti C Ti C Ti Si Ti C Ti C Ti Si Ti C Ti C Ti Si Ti C Ti C Ti Si Ti C Ti C Ti Si Ti C Ti C Ti Si Ti C Ti C Ti Si Ti C Ti C Ti Si Ti C Ti C Ti", "substrate_atoms": 108, "positions_from_the_learned_potential_A": [[-2.04, 4.09, 6.85], [-4.08, 6.13, 7.96], [-4.08, 4.09, 9.37], [-2.04, 6.13, 9.37], [-2.04, 4.09, 10.76], [-4.08, 6.13, 11.81], [-2.04, 4.08, 13.87], [-4.08, 6.13, 14.9], [-0.0, 12.25, 16.31], [-2.04, 6.13, 16.31], [-2.04, 4.08, 17.72], [-4.08, 6.13, 18.76], [-2.04, 4.08, 20.81], [-4.04, 6.16, 21.77], [-4.05, 4.05, 23.14], [-2.01, 6.11, 23.3], [-2.1, 4.01, 24.57], [-4.15, 5.99, 25.56], [-2.04, 8.17, 6.85], [-4.08, 10.21, 7.96], [-4.08, 8.17, 9.37], [-2.04, 10.21, 9.37], [-2.04, 8.17, 10.76], [-4.08, 10.21, 11.81], [-2.04, 8.17, 13.87], [-4.08, 10.21, 14.9], [-4.08, 8.17, 16.31], [-2.04, 10.21, 16.31], [-2.04, 8.17, 17.72], [-4.08, 10.21, 18.76], [-2.04, 8.17, 20.81], [-4.1, 10.2, 21.79], [-4.05, 8.21, 23.28], [-2.04, 10.2, 23.26], [-2.04, 8.17, 24.66], [-3.74, 10.87, 26.12], [-2.04, 12.26, 6.85], [-4.08, 14.3, 7.96], [-4.08, 12.26, 9.37], [-2.04, 14.3, 9.37], [-2.04, 12.26, 10.76], [-4.08, 14.3, 11.81], [-2.04, 12.25, 13.87], [-4.08, 14.3, 14.9], [-4.08, 12.25, 16.31], [-2.04, 14.3, 16.31], [-2.04, 12.25, 17.72], [-4.08, 14.3, 18.76], [-2.04, 12.25, 20.81], [-4.12, 14.34, 21.8], [-4.14, 12.24, 23.17], [-6.09, 6.22, 23.09], [-2.05, 12.38, 24.28], [-3.94, 14.29, 25.46], [-6.12, 8.17, 6.85], [0.0, 2.05, 7.96], [0.0, 0.0, 9.37], [-6.13, 10.21, 9.37], [-6.13, 8.17, 10.76], [-0.0, 2.04, 11.81], [-6.13, 8.17, 13.87], [-0.0, 2.04, 14.9], [0.0, 0.0, 16.31], [-6.13, 10.21, 16.31], [-6.13, 8.17, 17.72], [-0.0, 2.04, 18.76], [-6.13, 8.17, 20.81], [0.01, 2.02, 21.83], [0.0, 0.03, 23.26], [-6.1, 10.21, 23.34], [-6.05, 8.13, 24.65], [0.01, 1.74, 26.01], [2.04, 4.09, 6.85], [0.0, 6.13, 7.96], [0.0, 4.09, 9.37], [2.04, 6.13, 9.37], [2.04, 4.09, 10.76], [-0.0, 6.13, 11.81], [2.04, 4.08, 13.87], [-0.0, 6.13, 14.9], [-0.0, 4.08, 16.31], [2.04, 6.13, 16.31], [2.04, 4.08, 17.72], [-0.0, 6.13, 18.76], [2.04, 4.08, 20.81], [-0.01, 6.1, 21.82], [-0.01, 4.02, 23.31], [1.97, 6.1, 23.28], [-6.12, 12.26, 24.63], [-0.17, 5.57, 26.06], [2.04, 8.17, 6.85], [0.0, 10.21, 7.96], [0.0, 8.17, 9.37], [2.04, 10.21, 9.37], [2.04, 8.17, 10.76], [0.0, 10.21, 11.81], [2.04, 8.17, 13.87], [0.0, 10.21, 14.9], [-0.0, 8.17, 16.31], [2.04, 10.21, 16.31], [2.04, 8.17, 17.72], [0.0, 10.21, 18.76], [2.04, 8.17, 20.81], [0.01, 10.17, 21.79], [-0.01, 8.14, 23.34], [2.01, 10.14, 23.32], [2.03, 8.07, 24.68], [-0.4, 10.83, 26.11], [-4.99, 8.18, 43.55], [-6.54, 9.09, 41.4], [-6.42, 7.28, 40.31], [-4.94, 8.19, 39.03], [-6.53, 9.09, 37.75], [-6.41, 7.28, 36.66], [-4.89, 8.21, 34.65], [-6.41, 7.28, 32.65], [-6.53, 9.09, 31.58], [-4.95, 8.18, 30.29], [-6.44, 7.27, 29.0], [-6.6, 9.08, 28.01], [-6.69, 10.9, 43.55], [-0.07, 3.64, 41.4], [0.05, 1.83, 40.31], [-6.65, 10.91, 39.03], [-0.06, 3.65, 37.75], [0.06, 1.84, 36.66], [-6.59, 10.94, 34.65], [0.06, 1.84, 32.65], [-0.07, 3.65, 31.58], [-6.66, 10.92, 30.31], [0.03, 1.85, 29.06], [-0.08, 3.61, 27.92], [-0.22, 5.45, 43.55], [-1.77, 6.37, 41.4], [-1.65, 4.55, 40.31], [-0.18, 5.46, 39.03], [-1.76, 6.37, 37.75], [-1.64, 4.56, 36.66], [-0.12, 5.49, 34.65], [-1.64, 4.56, 32.65], [-1.77, 6.37, 31.56], [-0.18, 5.45, 30.28], [-1.64, 4.55, 28.98], [-1.75, 6.39, 27.95], [-1.92, 8.18, 43.55], [-3.48, 9.09, 41.4], [-3.35, 7.28, 40.31], [-1.88, 8.19, 39.03], [-3.46, 9.09, 37.75], [-3.34, 7.28, 36.66], [-1.83, 8.21, 34.65], [-3.35, 7.28, 32.65], [-3.47, 9.09, 31.57], [-1.89, 8.19, 30.27], [-3.36, 7.27, 28.96], [-3.53, 9.08, 27.96], [-2.26, 13.62, 43.55], [-3.82, 14.54, 41.4], [-3.7, 12.72, 40.31], [-2.22, 13.63, 39.03], [-3.8, 14.54, 37.75], [-3.68, 12.73, 36.66], [-2.17, 13.66, 34.65], [-3.69, 12.73, 32.65], [-3.81, 14.53, 31.57], [-2.22, 13.63, 30.27], [-3.69, 12.73, 28.96], [-3.84, 14.55, 27.92], [-8.05, 8.18, 43.55], [2.65, 9.09, 41.4], [2.77, 7.28, 40.31], [-8.01, 8.19, 39.03], [2.66, 9.09, 37.75], [2.78, 7.28, 36.66], [-7.95, 8.21, 34.65], [2.78, 7.28, 32.65], [2.66, 9.09, 31.58], [-8.01, 8.18, 30.3], [2.77, 7.27, 29.0], [2.65, 9.08, 28.0], [-1.58, 2.73, 43.55], [-3.13, 3.64, 41.4], [1.07, 10.0, 40.31], [-1.54, 2.74, 39.03], [-3.12, 3.65, 37.75], [1.08, 10.01, 36.66], [-1.49, 2.77, 34.65], [1.08, 10.01, 32.65], [-3.13, 3.65, 31.57], [-1.53, 2.75, 30.29], [1.07, 9.98, 29.03], [-3.14, 3.58, 28.03], [-3.28, 5.45, 43.55], [-4.84, 6.37, 41.4], [-0.63, 12.72, 40.31], [-3.24, 5.46, 39.03], [-4.83, 6.37, 37.75], [-0.62, 12.73, 36.66], [-3.19, 5.49, 34.65], [-0.62, 12.73, 32.65], [-4.83, 6.37, 31.56], [-3.25, 5.47, 30.27], [-0.64, 12.74, 28.94], [-4.88, 6.43, 27.92], [-3.62, 10.9, 43.55], [-5.18, 11.81, 41.4], [-5.06, 10.0, 40.31], [-3.58, 10.91, 39.03], [-5.17, 11.82, 37.75], [-5.04, 10.01, 36.66], [-3.53, 10.94, 34.65], [-5.05, 10.01, 32.65], [-5.17, 11.82, 31.57], [-3.58, 10.9, 30.31], [-5.08, 9.98, 29.03], [-5.2, 11.76, 28.03], [-5.33, 13.62, 43.55], [1.29, 6.37, 41.4], [1.41, 4.55, 40.31], [-5.28, 13.63, 39.03], [1.3, 6.37, 37.75], [1.42, 4.56, 36.66], [-5.23, 13.66, 34.65], [1.42, 4.56, 32.65], [1.3, 6.37, 31.57], [-5.29, 13.63, 30.28], [1.4, 4.55, 28.99], [1.27, 6.38, 27.97], [1.14, 8.18, 43.55], [-0.41, 9.09, 41.4], [-0.29, 7.28, 40.31], [1.18, 8.19, 39.03], [-0.4, 9.09, 37.75], [-0.28, 7.28, 36.66], [1.24, 8.21, 34.65], [-0.28, 7.28, 32.65], [-0.41, 9.09, 31.57], [1.18, 8.18, 30.29], [-0.3, 7.27, 29.01], [-0.41, 9.07, 27.94], [-0.56, 10.9, 43.55], [-2.11, 11.81, 41.4], [-1.99, 10.0, 40.31], [-0.52, 10.91, 39.03], [-2.1, 11.82, 37.75], [-1.98, 10.01, 36.66], [-0.46, 10.94, 34.65], [-1.98, 10.01, 32.65], [-2.11, 11.82, 31.57], [-0.53, 10.91, 30.3], [-2.0, 9.98, 29.0], [-2.12, 11.75, 27.99]], "relaxed_positions_A": [[-2.04, 4.09, 6.85], [-4.08, 6.13, 7.96], [-4.08, 4.09, 9.37], [-2.04, 6.13, 9.37], [-2.04, 4.09, 10.76], [-4.08, 6.13, 11.81], [-2.04, 4.08, 13.87], [-4.08, 6.13, 14.9], [0.0, 12.25, 16.31], [-2.04, 6.13, 16.31], [-2.04, 4.08, 17.72], [-4.08, 6.13, 18.76], [-2.04, 4.08, 20.81], [-4.04, 6.15, 21.82], [-4.05, 4.06, 23.17], [-1.99, 6.12, 23.26], [-2.05, 4.0, 24.62], [-3.95, 6.05, 25.58], [-2.04, 8.17, 6.85], [-4.08, 10.21, 7.96], [-4.08, 8.17, 9.37], [-2.04, 10.21, 9.37], [-2.04, 8.17, 10.76], [-4.08, 10.21, 11.81], [-2.04, 8.17, 13.87], [-4.08, 10.21, 14.9], [-4.08, 8.17, 16.31], [-2.04, 10.21, 16.31], [-2.04, 8.17, 17.72], [-4.08, 10.21, 18.76], [-2.04, 8.17, 20.81], [-4.08, 10.22, 21.82], [-4.04, 8.24, 23.29], [-2.03, 10.24, 23.29], [-2.03, 8.19, 24.68], [-3.77, 10.84, 26.13], [-2.04, 12.26, 6.85], [-4.08, 14.3, 7.96], [-4.08, 12.26, 9.37], [-2.04, 14.3, 9.37], [-2.04, 12.26, 10.76], [-4.08, 14.3, 11.81], [-2.04, 12.25, 13.87], [-4.08, 14.3, 14.9], [-4.08, 12.25, 16.31], [-2.04, 14.3, 16.31], [-2.04, 12.25, 17.72], [-4.08, 14.3, 18.76], [-2.04, 12.25, 20.81], [-4.1, 14.32, 21.86], [-4.11, 12.23, 23.18], [-6.06, 6.22, 23.11], [-2.02, 12.44, 24.45], [-4.04, 14.32, 25.32], [-6.12, 8.17, 6.85], [0.0, 2.05, 7.96], [0.0, 0.0, 9.37], [-6.13, 10.21, 9.37], [-6.13, 8.17, 10.76], [0.0, 2.04, 11.81], [-6.13, 8.17, 13.87], [0.0, 2.04, 14.9], [0.0, 0.0, 16.31], [-6.13, 10.21, 16.31], [-6.13, 8.17, 17.72], [0.0, 2.04, 18.76], [-6.13, 8.17, 20.81], [0.01, 2.03, 21.85], [0.0, 0.06, 23.22], [-6.08, 10.21, 23.33], [-6.09, 8.12, 24.64], [-0.02, 1.84, 25.9], [2.04, 4.09, 6.85], [0.0, 6.13, 7.96], [0.0, 4.09, 9.37], [2.04, 6.13, 9.37], [2.04, 4.09, 10.76], [0.0, 6.13, 11.81], [2.04, 4.08, 13.87], [0.0, 6.13, 14.9], [0.0, 4.08, 16.31], [2.04, 6.13, 16.31], [2.04, 4.08, 17.72], [0.0, 6.13, 18.76], [2.04, 4.08, 20.81], [-0.01, 6.1, 21.83], [0.0, 4.03, 23.27], [1.95, 6.09, 23.24], [-6.13, 12.26, 24.68], [-0.15, 5.74, 25.96], [2.04, 8.17, 6.85], [0.0, 10.21, 7.96], [0.0, 8.17, 9.37], [2.04, 10.21, 9.37], [2.04, 8.17, 10.76], [0.0, 10.21, 11.81], [2.04, 8.17, 13.87], [0.0, 10.21, 14.9], [0.0, 8.17, 16.31], [2.04, 10.21, 16.31], [2.04, 8.17, 17.72], [0.0, 10.21, 18.76], [2.04, 8.17, 20.81], [-0.0, 10.2, 21.82], [-0.01, 8.16, 23.33], [2.0, 10.15, 23.3], [2.05, 8.07, 24.66], [-0.35, 10.77, 26.1], [-5.02, 8.16, 43.6], [-6.57, 9.07, 41.45], [-6.45, 7.26, 40.35], [-4.97, 8.17, 39.08], [-6.56, 9.08, 37.8], [-6.44, 7.27, 36.7], [-4.92, 8.19, 34.7], [-6.44, 7.26, 32.69], [-6.56, 9.07, 31.61], [-4.98, 8.16, 30.35], [-6.47, 7.26, 29.02], [-6.59, 9.07, 28.03], [-6.72, 10.88, 43.6], [-0.1, 3.63, 41.45], [0.02, 1.81, 40.35], [-6.68, 10.89, 39.08], [-0.09, 3.63, 37.8], [0.03, 1.82, 36.7], [-6.62, 10.92, 34.7], [0.03, 1.82, 32.69], [-0.09, 3.63, 31.61], [-6.68, 10.89, 30.35], [0.02, 1.81, 29.07], [-0.11, 3.59, 27.98], [-0.25, 5.43, 43.6], [-1.8, 6.35, 41.45], [-1.68, 4.54, 40.35], [-0.21, 5.45, 39.08], [-1.79, 6.35, 37.8], [-1.67, 4.54, 36.7], [-0.15, 5.47, 34.7], [-1.67, 4.54, 32.69], [-1.8, 6.35, 31.6], [-0.21, 5.43, 30.33], [-1.67, 4.54, 29.02], [-1.8, 6.36, 27.98], [-1.95, 8.16, 43.6], [-3.51, 9.07, 41.45], [-3.38, 7.26, 40.35], [-1.91, 8.17, 39.08], [-3.49, 9.08, 37.8], [-3.37, 7.27, 36.7], [-1.86, 8.19, 34.7], [-3.38, 7.26, 32.69], [-3.5, 9.07, 31.6], [-1.92, 8.16, 30.34], [-3.39, 7.25, 28.99], [-3.53, 9.06, 28.01], [-2.29, 13.6, 43.6], [-3.85, 14.52, 41.45], [-3.73, 12.7, 40.35], [-2.25, 13.61, 39.08], [-3.83, 14.52, 37.8], [-3.71, 12.71, 36.7], [-2.2, 13.64, 34.7], [-3.72, 12.71, 32.69], [-3.84, 14.52, 31.6], [-2.25, 13.61, 30.33], [-3.72, 12.71, 29.0], [-3.85, 14.5, 27.93], [-8.08, 8.16, 43.6], [2.62, 9.07, 41.45], [2.74, 7.26, 40.35], [-8.04, 8.17, 39.08], [2.63, 9.08, 37.8], [2.75, 7.27, 36.7], [-7.98, 8.19, 34.7], [2.75, 7.26, 32.69], [2.63, 9.07, 31.61], [-8.04, 8.15, 30.35], [2.77, 7.26, 29.02], [2.64, 9.07, 28.03], [-1.61, 2.71, 43.6], [-3.16, 3.63, 41.45], [1.04, 9.98, 40.35], [-1.57, 2.72, 39.08], [-3.15, 3.63, 37.8], [1.05, 9.99, 36.7], [-1.52, 2.75, 34.7], [1.05, 9.99, 32.69], [-3.16, 3.63, 31.6], [-1.56, 2.72, 30.35], [1.05, 9.97, 29.03], [-3.15, 3.59, 28.06], [-3.31, 5.43, 43.6], [-4.87, 6.35, 41.45], [-0.66, 12.7, 40.35], [-3.27, 5.45, 39.08], [-4.86, 6.35, 37.8], [-0.65, 12.71, 36.7], [-3.22, 5.47, 34.7], [-0.65, 12.71, 32.69], [-4.86, 6.35, 31.6], [-3.27, 5.45, 30.33], [-0.65, 12.72, 28.99], [-4.92, 6.38, 27.96], [-3.65, 10.88, 43.6], [-5.21, 11.79, 41.45], [-5.09, 9.98, 40.35], [-3.61, 10.89, 39.08], [-5.2, 11.8, 37.8], [-5.07, 9.99, 36.7], [-3.56, 10.92, 34.7], [-5.08, 9.99, 32.69], [-5.2, 11.8, 31.61], [-3.61, 10.88, 30.35], [-5.09, 9.98, 29.04], [-5.22, 11.78, 28.06], [-5.36, 13.6, 43.6], [1.26, 6.35, 41.45], [1.38, 4.54, 40.35], [-5.31, 13.61, 39.08], [1.27, 6.35, 37.8], [1.39, 4.54, 36.7], [-5.26, 13.64, 34.7], [1.39, 4.54, 32.69], [1.27, 6.35, 31.6], [-5.32, 13.62, 30.34], [1.37, 4.54, 29.03], [1.29, 6.35, 28.0], [1.11, 8.16, 43.6], [-0.44, 9.07, 41.45], [-0.32, 7.26, 40.35], [1.15, 8.17, 39.08], [-0.43, 9.08, 37.8], [-0.31, 7.27, 36.7], [1.21, 8.19, 34.7], [-0.31, 7.26, 32.69], [-0.44, 9.07, 31.59], [1.15, 8.16, 30.35], [-0.31, 7.24, 29.01], [-0.44, 9.04, 28.0], [-0.59, 10.88, 43.6], [-2.14, 11.79, 41.45], [-2.02, 9.98, 40.35], [-0.55, 10.89, 39.08], [-2.13, 11.8, 37.8], [-2.01, 9.99, 36.7], [-0.49, 10.92, 34.7], [-2.01, 9.99, 32.69], [-2.13, 11.8, 31.6], [-0.55, 10.88, 30.35], [-2.02, 9.97, 29.02], [-2.14, 11.76, 28.01]], "largest_force_eV_per_A": 0.038}, "run_times": ["structure search with the learned potential PET-MAD and D3 (252 atoms): 387 s on 16 vCPUs (Intel Xeon).", "r²SCAN+rVV10 potentials and edges of a bulk crystal in our DFT code (6 atoms): 6 s on 16 vCPUs (AMD EPYC).", "HSE06 band edges of a bulk crystal in our DFT code (6 atoms): 14 s on 16 vCPUs (Intel Xeon).", "r²SCAN+rVV10 relaxation of a slab in our DFT code, 5 runs (108 to 252 atoms): 58 to 2,463 s each on 16 vCPUs (AMD EPYC, Intel Xeon).", "r²SCAN+rVV10 single point of a slab in our DFT code, 2 runs (252 atoms): 628 to 750 s each on 60 vCPUs (AMD EPYC, Intel Xeon).", "r²SCAN+rVV10 single point of a slab in our DFT code, 3 runs (108 to 144 atoms): 113 to 384 s each on 16 vCPUs (Intel Xeon)."]}